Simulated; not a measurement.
{"formula": "Rb3GdP2S8", "space_group": "P2_1", "property": "orbital make-up of the electronic states", "method": {"name": "r²SCAN+rVV10, with Löwdin's projections of the states", "program": "our DFT code", "known_error": "In our tests on 61 crystals, our DFT code and VASP agreed within 0.05 eV on a centre and 1 point on a share nine times in ten, but another choice of orbitals often changes a share by 10 to 60% of itself, and typically moves a centre by 0.1 eV, or by 0.3 for an early metal's d and 0.7 for a metal's p."}, "notes": ["Our DFT code projects the states on free atoms' orbitals, made orthogonal by Löwdin's method, and our own script averages over energy, so counts and shares are approximate.", "A shell's centre is the mean energy of the middle 80% of its filled states, over all its element's atoms, and its marks are the means around their 10% and 90% points. Its count includes its share of the bonds, so a formally empty shell has one too.", "r²SCAN puts Gd's filled 4f states about 3 eV too high, and its empty ones too low.", "Energies are from the valence-band top, and states are counted down to −12 eV, or −17 for Rb 4p, Gd 5d, P 3p and S 3p. A shell may have gaps between its marks, so its centre is a mean and needn't be a level. Weight in a distant band can pull a mark far out, and the centre too.", "The shares of the highest filled and the lowest empty state are means over any states that are degenerate with them. Those within 0.3 eV can differ, since a flatter band nearby can outweigh that state.", "The rest of the states lies in shells that aren't named, such as most elements' outer s, or in no orbital, as between the atoms. Most metals' empty p shells aren't projected on, so their neighbours' counts and shares take in part of that weight.", "The d shell of Gd is wide enough to take in part of the neighbours' states, so its weight in the filled states can be too high.", "These states are calculated without spin–orbit coupling, which would split Gd 4f and Rb 4p.", "The remaining notes are on the crystal's structure and ground state.", "The gap in r²SCAN+rVV10 is typically 20 to 30% too narrow, by our tests.", "r²SCAN+rVV10 can choose the wrong magnetic order, or give one to a crystal that really has none."], "caution": "The crystal's structure or ground state is in some doubt; see the notes after the results.", "structure": {"cell": {"a": 9.548, "b": 6.747, "c": 11.397, "beta": 89.33}, "sites": [["Rb", "2a", 0.0985, -0.0019, 0.3459], ["Rb", "2a", 0.1323, 0.4952, 0.0888], ["Rb", "2a", 0.3453, 0.5, 0.5639], ["Gd", "2a", 0.3897, 0.979, 0.8503], ["P", "2a", 0.1337, 1.0014, 0.6836], ["P", "2a", 0.4069, 0.0185, 0.1589], ["S", "2a", 0.0556, 0.5062, 0.3915], ["S", "2a", 0.155, 0.7517, 0.7869], ["S", "2a", 0.1626, 0.2408, 0.7924], ["S", "2a", 0.2292, 0.9985, 0.0612], ["S", "2a", 0.3067, 0.9982, 0.5769], ["S", "2a", 0.3988, 0.259, 0.2674], ["S", "2a", 0.4323, 0.575, 0.9577], ["S", "2a", 0.4299, 0.7686, 0.2569]], "relaxed_in": "r²SCAN+rVV10", "starting_structure": "a guess, made by putting other elements into another crystal's structure, and relaxing or resizing it with learned potentials"}, "values": {"filled_shells": {"Rb 4p": {"electrons_per_atom": 6.0, "centre_eV": -10.23, "lower_mark_eV": -10.5, "upper_mark_eV": -9.9}, "Gd 5d": {"electrons_per_atom": 1.8, "centre_eV": null, "lower_mark_eV": null, "upper_mark_eV": -1.0}, "Gd 4f": {"electrons_per_atom": 7.1, "centre_eV": -4.57, "lower_mark_eV": -4.7, "upper_mark_eV": -4.5}, "P 3p": {"electrons_per_atom": 2.8, "centre_eV": null, "lower_mark_eV": null, "upper_mark_eV": -4.5}, "S 3p": {"electrons_per_atom": 4.7, "centre_eV": -2.24, "lower_mark_eV": -5.6, "upper_mark_eV": -0.6}}, "shares_within_0.3_eV_of_the_valence_band_top_percent": {"S 3p": 97, "the rest": 2}, "shares_within_0.3_eV_of_the_conduction_band_bottom_percent": {"Gd 4f": 87, "S 3p": 4, "Gd 5d": 2, "P 3p": 1, "the rest": 5}, "shares_of_the_highest_filled_state_percent": {"S 3p": 98, "the rest": 1}, "shares_of_the_lowest_empty_state_percent": {"Gd 4f": 44, "S 3p": 22, "Gd 5d": 8, "P 3p": 1, "the rest": 25}, "other_spins_edge_below_the_valence_band_top_eV": 0.03, "other_spins_edge_above_the_conduction_band_bottom_eV": 0.17, "top_and_bottom_have_opposite_spins": true}, "ground_state": {"method": "r²SCAN+rVV10", "program": "our DFT code", "energy_above_hull_meV_per_atom": 0, "magnetic_order": "ferromagnetic", "kind_of_order_is_decided_in_this_method": false}, "notes_on_the_results": {"notes": ["Part of Gd 5d lies far down, among the s bands, which pull its lower mark down to −12.5 eV, and can pull its centre too, which comes out at −3.65 eV, so neither is given as a value.", "Part of P 3p lies far down, among the s bands, which pull its lower mark down to −12.9 eV, and can pull its centre too, which comes out at −7.75 eV, so neither is given as a value.", "The highest energy at which Rb 4p holds most of the states is −9.91 eV, and the next band begins 1.35 eV above that.", "The remaining notes are on the crystal's structure and ground state.", "The magnetic order is undecided, since the lowest states are too close to rank with confidence.", "The gap depends on the order: in r²SCAN+rVV10 and on the same k-points, another state, with opposed spins and no net moment, has a gap that is 0.08 eV wider."]}, "run_times": {"this_property": ["Our DFT code, r²SCAN+rVV10 single point with density of states, 2 runs (28 atoms, 270-point k-mesh for the density of states, spin-polarised): 9.6 min (60 k-points) and 13 min (36 k-points) on 16 vCPUs (Intel Xeon)."]}}